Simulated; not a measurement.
{"series": "Adsorption of fluorinating gases on TiN(111), with a full layer of O in the places of the next N", "what_changes": "the gas", "about": "These values are gathered from the members' own records, and the series may have further members that aren't given here. A pair of members is compared in the methods that have both. The methods disagree on it if two put it in opposite orders, each by more than any stated margin, and it's otherwise too close to tell if one is within that margin. Signs are counted likewise. A percentage is null where the mean size is within the margin. Agreement between methods doesn't show that they're right.", "quantities": [{"quantity": "adsorption energy, in eV", "methods_and_checks": ["Plane-wave PAW DFT, with one adsorbate in a periodic slab's cell. A learned potential proposed the poses, r²SCAN+rVV10 relaxed the best, and the other functionals took its lowest structure, which they relaxed again on metals and left as it was elsewhere, so another form may be lower in them. Each value is for the lowest structure found in which the adsorbate stays whole, counted from the clean slab and the free adsorbate, and is negative for binding. A member that reacted in every start, or in effect in its lowest structure, is missing. Reactions weren't searched for and no barrier was calculated, so a member with no remark on a lower product may be only metastable too. Members can also differ in their cell, as each one's coverage shows, and unlike surfaces in their slab's thickness and in how fully they're ended."], "members": [{"member": "HF", "note": "1.1 per nm²; hydrogen-bonded; its class is unchecked against measurements", "r²SCAN+rVV10": -0.22, "rev-vdW-DF2": -0.19, "vdW-DF2": -0.24}, {"member": "F2", "note": "1.1 per nm²; no bond to the surface; the search also met a lower product of a reaction, at -8.43 eV in r²SCAN+rVV10; its class is unchecked against measurements; its own record has a doubt", "r²SCAN+rVV10": -0.15}, {"member": "NF3", "note": "1.1 per nm²; no bond to the surface; the search also met a lower product of a reaction, at -3.12 eV in r²SCAN+rVV10; its class is unchecked against measurements", "r²SCAN+rVV10": -0.21, "rev-vdW-DF2": -0.16, "vdW-DF2": -0.19}, {"member": "SF6", "note": "1.1 per nm²; no bond to the surface; the search also met a lower product of a reaction, at -3.30 eV in r²SCAN+rVV10; its class is unchecked against measurements", "r²SCAN+rVV10": -0.27, "rev-vdW-DF2": -0.2, "vdW-DF2": -0.23}, {"member": "ClF3", "note": "1.1 per nm²; no bond to the surface; the search also met a lower product of a reaction, at -6.96 eV in r²SCAN+rVV10; its class is unchecked against measurements", "r²SCAN+rVV10": -0.37, "rev-vdW-DF2": -0.32, "vdW-DF2": -0.43}, {"member": "XeF2", "note": "1.1 per nm²; no bond to the surface; the search also met a lower product of a reaction, at -7.16 eV in r²SCAN+rVV10; its class is unchecked against measurements", "r²SCAN+rVV10": -0.31, "rev-vdW-DF2": -0.23}], "agreement": {"margin": 0.05, "all methods": {"on_each_member's_sign": {"agree": 5, "disagree": 0}, "on_each_pair's_order": {"agree": 5, "disagree": 0, "too_close_to_tell": 5}}, "rev-vdW-DF2 against r²SCAN+rVV10": {"on_each_member's_sign": {"agree": 5, "disagree": 0}, "on_each_pair's_order": {"agree": 5, "disagree": 0, "too_close_to_tell": 5}, "mean_difference": 0.056, "mean_absolute_difference_as_percent_of_the_mean_size": 20.3, "mean_absolute_difference_in_changes_between_members_as_percent_of_their_mean_size": 29.3}, "vdW-DF2 against r²SCAN+rVV10": {"on_each_member's_sign": {"agree": 4, "disagree": 0}, "on_each_pair's_order": {"agree": 3, "disagree": 0, "too_close_to_tell": 3}, "mean_difference": -0.005, "mean_absolute_difference_as_percent_of_the_mean_size": 13.1, "mean_absolute_difference_in_changes_between_members_as_percent_of_their_mean_size": 64.2}}}]}